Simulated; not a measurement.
{"formula": "LaPd7O12", "space_group": "Im-3", "property": "orbital make-up of the electronic states", "method": {"name": "r²SCAN, with Löwdin's projections of the states", "program": "our DFT code", "known_error": "In our tests on 61 crystals, our DFT code and VASP agreed within 0.05 eV on a centre and 1 point on a share nine times in ten, but another choice of orbitals often changes a share by 10 to 60% of itself, and typically moves a centre by 0.1 eV, or by 0.3 for an early metal's d and 0.7 for a metal's p."}, "notes": ["Our DFT code projects the states on free atoms' orbitals, made orthogonal by Löwdin's method, and our own script averages over energy, so counts and shares are approximate.", "A shell's centre is the mean energy of the middle 80% of its filled states, over all its element's atoms, and its marks are the means around their 10% and 90% points. Its count includes its share of the bonds, so a formally empty shell has one too.", "What a shell has below the lowest energy that is counted, as in the 2s bands of N, O and F, is left out, so its count can be short.", "Energies are from the Fermi level, and states are counted down to −12 eV. A shell may have gaps between its marks, so its centre is a mean and needn't be a level. Weight in a distant band can pull a mark far out, and the centre too.", "Densities of states are of both spins, and are converged to about 5%, except beside narrow peaks and in dips. Those at the Fermi level are averaged over about 0.1 eV, so beside a steep edge they take in its tail.", "The rest of the states lies in shells that aren't named, such as most elements' outer s, or in no orbital, as between the atoms. Most metals' empty p shells aren't projected on, so their neighbours' counts and shares take in part of that weight.", "The d shell of La is wide enough to take in part of the neighbours' states, so its weight in the filled states and at the Fermi level can be too high.", "The f shell of La is empty in the free atom, so its count is mixed in from other states, and its weight in the filled states and at the Fermi level depends much on the projection.", "The remaining notes are on the crystal's structure and ground state.", "Without a U, r²SCAN can turn an insulating oxide or halide with moments into a metal.", "r²SCAN can give a metal moments that are too large, or that the real one lacks, and can choose the wrong order."], "caution": "The crystal's structure or ground state is in some doubt; see the notes after the results.", "values": {"filled_shells": {"La 5d": {"electrons_per_atom": 1.1, "centre_eV": -4.33, "lower_mark_eV": -7.0, "upper_mark_eV": -1.1}, "La 4f": {"electrons_per_atom": 0.2, "centre_eV": -3.05, "lower_mark_eV": -6.2, "upper_mark_eV": -0.8}, "Pd 4d": {"electrons_per_atom": 8.2, "centre_eV": -3.37, "lower_mark_eV": -6.8, "upper_mark_eV": -0.9}, "O 2p": {"electrons_per_atom": 4.8, "centre_eV": -4.24, "lower_mark_eV": -6.9, "upper_mark_eV": -1.2}}, "states_at_the_fermi_level_per_eV_per_atom": 0.4, "mean_states_per_eV_per_atom_in_ranges_from_the_fermi_level": {"−1.5 to 0 eV": 0.74, "−0.3 to 0 eV": 0.37, "0 to 0.3 eV": 0.49, "0 to 1.5 eV": 0.32}, "shares_at_the_fermi_level_percent": {"Pd 4d": 52, "O 2p": 39, "the rest": 9}, "states_at_the_fermi_level_per_eV_per_atom_of_its_element": {"La 5d": 0.034, "La 4f": 0.01, "Pd 4d": 0.59, "O 2p": 0.26}}, "structure": {"cell": {"a": 7.651}, "sites": [["La", "2a", 0, 0, 0], ["Pd", "6b", 0, 0.5, 0.5], ["Pd", "8c", 0.25, 0.25, 0.25], ["O", "24g", 0, 0.1675, 0.2996]], "relaxed_in": "r²SCAN", "starting_structure": "a guess, made by putting other elements into another crystal's structure, and relaxing or resizing it with learned potentials"}, "ground_state": {"method": "r²SCAN", "program": "our DFT code", "energy_above_hull_meV_per_atom": 6, "magnetic_order": "ferromagnetic", "kind_of_order_is_decided_in_this_method": false}, "notes_on_the_results": {"notes": ["Within 1.5 eV of the Fermi level the density of states, per eV and atom and averaged over about 0.1 eV, is highest (1.24) at the lower end of that range. Within 1.5 eV of the Fermi level it is lowest (0.23) at +1.00 eV.", "The remaining notes are on the crystal's structure and ground state.", "The magnetic order is undecided, since the lowest states are too close to rank with confidence.", "The Pd ions lie on a symmetry axis and, by a rough count from the net moment, may have their d level partly filled. Uniform strains that split it led to no clearly lower state, but no run started from a Jahn–Teller distortion that alternates from ion to ion. So r²SCAN could have missed a gap that needs such a distortion, or an order of the orbitals or charges."]}, "run_times": {"this_property": ["Our DFT code, r²SCAN single point with density of states (20 atoms, 7×7×7 k-mesh, 12×12×12 k-mesh for the density of states, spin-polarised): 48 s on 16 vCPUs (Intel Xeon)."]}}